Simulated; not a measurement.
{"series": "Solutes and the host's own atoms diffusing along the coincidence interface of Mo(110) with TiN(001)", "what_changes": "the moving element", "about": "These values are gathered from the members' own records, and the series may have further members that aren't given here. A pair of members is compared in the methods that have both. The methods disagree on it if two put it in opposite orders, each by more than any stated margin, and it's otherwise too close to tell if one is within that margin. Signs are counted likewise. A percentage is null where the mean size is within the margin. Agreement between methods doesn't show that they're right.", "quantities": [{"quantity": "activation energy in the easiest direction, in eV", "methods_and_checks": ["r²SCAN forms and saddles in the DFT code, from a learned potential's search, with the other methods as single points on those structures, scaled to their own lattices. They're at 0 K, with one defect in a small periodic cell. Each activation energy counts from the lowest state in its own cell, so an interface that binds the mover can have a higher one than the crystal and still carry more. H, B, C, N and O were made to travel only as interstitials. Guests weren't tried inside the liner or cap. This sort missed its lab check, of activation energies along wires' interfaces. Differences between liners or caps were off by 0.39 eV, or 128% of their measured size. Real liners and caps are often amorphous, and ours are crystals."], "members": [{"member": "H", "r²SCAN": 0.57, "PBEsol": 0.59, "RPBE": 0.51}, {"member": "B", "r²SCAN": 3.24, "PBEsol": 3.28, "RPBE": 3.03}, {"member": "C", "r²SCAN": 2.28, "PBEsol": 2.35, "RPBE": 2.1}, {"member": "N", "r²SCAN": 1.68, "PBEsol": 1.67, "RPBE": 1.5}, {"member": "O", "r²SCAN": 1.34, "PBEsol": 1.29, "RPBE": 1.16}, {"member": "F", "r²SCAN": 0.99, "PBEsol": 0.95, "RPBE": 0.88}, {"member": "Si", "r²SCAN": 3.13, "PBEsol": 3.04, "RPBE": 2.83}, {"member": "Cl", "r²SCAN": 1.58, "PBEsol": 1.48, "RPBE": 1.62}, {"member": "Ti", "r²SCAN": 2.97, "PBEsol": 2.75, "RPBE": 2.65}, {"member": "Mo's own atoms", "r²SCAN": 2.47, "PBEsol": 2.2, "RPBE": 2.18}, {"member": "W", "r²SCAN": 3.23, "PBEsol": 3.17, "RPBE": 2.86}], "agreement": {"margin": 0.05, "all methods": {"on_each_member's_sign": {"agree": 11, "disagree": 0}, "on_each_pair's_order": {"agree": 51, "disagree": 2, "too_close_to_tell": 2}}, "PBEsol against r²SCAN": {"on_each_member's_sign": {"agree": 11, "disagree": 0}, "on_each_pair's_order": {"agree": 53, "disagree": 1, "too_close_to_tell": 1}, "mean_difference": -0.0645, "mean_absolute_difference_as_percent_of_the_mean_size": 4.1, "mean_absolute_difference_in_changes_between_members_as_percent_of_their_mean_size": 10.5}, "RPBE against r²SCAN": {"on_each_member's_sign": {"agree": 11, "disagree": 0}, "on_each_pair's_order": {"agree": 52, "disagree": 1, "too_close_to_tell": 2}, "mean_difference": -0.196, "mean_absolute_difference_as_percent_of_the_mean_size": 9.5, "mean_absolute_difference_in_changes_between_members_as_percent_of_their_mean_size": 12.5}}}, {"quantity": "segregation energy of the lowest state, in eV (negative where it's bound)", "methods_and_checks": ["r²SCAN forms and saddles in the DFT code, from a learned potential's search, with the other methods as single points on those structures, scaled to their own lattices. They're at 0 K, with one defect in a small periodic cell. Each activation energy counts from the lowest state in its own cell, so an interface that binds the mover can have a higher one than the crystal and still carry more. H, B, C, N and O were made to travel only as interstitials. Guests weren't tried inside the liner or cap. This sort missed its lab check, of activation energies along wires' interfaces. Differences between liners or caps were off by 0.39 eV, or 128% of their measured size. Real liners and caps are often amorphous, and ours are crystals."], "members": [{"member": "H", "r²SCAN": -0.94, "PBEsol": -1.02, "RPBE": -0.89}, {"member": "B", "r²SCAN": -4.02, "PBEsol": -4.07, "RPBE": -3.69}, {"member": "C", "r²SCAN": -2.68, "PBEsol": -2.74, "RPBE": -2.4}, {"member": "N", "r²SCAN": -2.32, "PBEsol": -2.28, "RPBE": -2.12}, {"member": "O", "note": "For O as an interstitial, in the perfect crystal: its path is nearly flat, and in r²SCAN, PBEsol and RPBE the point that the search took for its top lies under its lowest form, so the energies count from that point, and the barrier is the size of their difference.", "r²SCAN": -2.71, "PBEsol": -2.65, "RPBE": -2.46}, {"member": "F", "r²SCAN": -3.24, "PBEsol": -3.16, "RPBE": -2.97}, {"member": "Si", "r²SCAN": -1.51, "PBEsol": -1.49, "RPBE": -1.43}, {"member": "Cl", "r²SCAN": -2.85, "PBEsol": -2.46, "RPBE": -2.69}, {"member": "Ti", "r²SCAN": -0.09, "PBEsol": -0.11, "RPBE": -0.12}, {"member": "W", "r²SCAN": 0.03, "PBEsol": 0.01, "RPBE": 0.02}], "agreement": {"margin": 0.05, "all methods": {"on_each_member's_sign": {"agree": 9, "disagree": 0, "too_close_to_tell": 1}, "on_each_pair's_order": {"agree": 42, "disagree": 3}}, "PBEsol against r²SCAN": {"on_each_member's_sign": {"agree": 9, "disagree": 0, "too_close_to_tell": 1}, "on_each_pair's_order": {"agree": 42, "disagree": 2, "too_close_to_tell": 1}, "mean_difference": 0.036, "mean_absolute_difference_as_percent_of_the_mean_size": 4.0, "mean_absolute_difference_in_changes_between_members_as_percent_of_their_mean_size": 8.3}, "RPBE against r²SCAN": {"on_each_member's_sign": {"agree": 9, "disagree": 0, "too_close_to_tell": 1}, "on_each_pair's_order": {"agree": 44, "disagree": 0, "too_close_to_tell": 1}, "mean_difference": 0.158, "mean_absolute_difference_as_percent_of_the_mean_size": 8.1, "mean_absolute_difference_in_changes_between_members_as_percent_of_their_mean_size": 9.6}}}, {"quantity": "activation energy in the easiest direction less the perfect crystal's, in eV", "methods_and_checks": ["r²SCAN forms and saddles in the DFT code, from a learned potential's search, with the other methods as single points on those structures, scaled to their own lattices. They're at 0 K, with one defect in a small periodic cell. Each activation energy counts from the lowest state in its own cell, so an interface that binds the mover can have a higher one than the crystal and still carry more. H, B, C, N and O were made to travel only as interstitials. Guests weren't tried inside the liner or cap. This sort missed its lab check, of activation energies along wires' interfaces. Differences between liners or caps were off by 0.39 eV, or 128% of their measured size. Real liners and caps are often amorphous, and ours are crystals."], "members": [{"member": "H", "r²SCAN": 0.4, "PBEsol": 0.43, "RPBE": 0.35}, {"member": "B", "r²SCAN": 1.95, "PBEsol": 2.04, "RPBE": 1.83}, {"member": "C", "r²SCAN": 0.96, "PBEsol": 1.01, "RPBE": 0.86}, {"member": "N", "r²SCAN": 0.89, "PBEsol": 0.88, "RPBE": 0.82}, {"member": "O", "note": "For O as an interstitial, in the perfect crystal: its path is nearly flat, and in r²SCAN, PBEsol and RPBE the point that the search took for its top lies under its lowest form, so the energies count from that point, and the barrier is the size of their difference.", "r²SCAN": 1.31, "PBEsol": 1.22, "RPBE": 1.06}, {"member": "F", "r²SCAN": 0.42, "PBEsol": 0.3, "RPBE": 0.17}, {"member": "Si", "r²SCAN": -1.1, "PBEsol": -1.04, "RPBE": -0.97}, {"member": "Cl", "r²SCAN": -1.49, "PBEsol": -1.69, "RPBE": -1.37}, {"member": "Ti", "r²SCAN": -1.59, "PBEsol": -1.64, "RPBE": -1.45}, {"member": "Mo's own atoms", "r²SCAN": -1.95, "PBEsol": -2.03, "RPBE": -1.77}, {"member": "W", "r²SCAN": -1.48, "PBEsol": -1.31, "RPBE": -1.35}], "agreement": {"margin": 0.05, "all methods": {"on_each_member's_sign": {"agree": 11, "disagree": 0}, "on_each_pair's_order": {"agree": 51, "disagree": 0, "too_close_to_tell": 4}}, "PBEsol against r²SCAN": {"on_each_member's_sign": {"agree": 11, "disagree": 0}, "on_each_pair's_order": {"agree": 52, "disagree": 0, "too_close_to_tell": 3}, "mean_difference": -0.0136, "mean_absolute_difference_as_percent_of_the_mean_size": 7.0, "mean_absolute_difference_in_changes_between_members_as_percent_of_their_mean_size": 7.8}, "RPBE against r²SCAN": {"on_each_member's_sign": {"agree": 11, "disagree": 0}, "on_each_pair's_order": {"agree": 52, "disagree": 0, "too_close_to_tell": 3}, "mean_difference": -0.0127, "mean_absolute_difference_as_percent_of_the_mean_size": 11.4, "mean_absolute_difference_in_changes_between_members_as_percent_of_their_mean_size": 11.4}}}, {"quantity": "activation energy of that mover's dilute flux in the easiest direction less the perfect crystal's, in eV (with the segregation energy counted)", "methods_and_checks": ["r²SCAN forms and saddles in the DFT code, from a learned potential's search, with the other methods as single points on those structures, scaled to their own lattices. They're at 0 K, with one defect in a small periodic cell. Each activation energy counts from the lowest state in its own cell, so an interface that binds the mover can have a higher one than the crystal and still carry more. H, B, C, N and O were made to travel only as interstitials. Guests weren't tried inside the liner or cap. This sort missed its lab check, of activation energies along wires' interfaces. Differences between liners or caps were off by 0.39 eV, or 128% of their measured size. Real liners and caps are often amorphous, and ours are crystals."], "members": [{"member": "H", "r²SCAN": -0.54, "PBEsol": -0.6, "RPBE": -0.54}, {"member": "B", "r²SCAN": -2.07, "PBEsol": -2.02, "RPBE": -1.86}, {"member": "C", "r²SCAN": -1.71, "PBEsol": -1.73, "RPBE": -1.54}, {"member": "N", "r²SCAN": -1.43, "PBEsol": -1.4, "RPBE": -1.3}, {"member": "O", "note": "For O as an interstitial, in the perfect crystal: its path is nearly flat, and in r²SCAN, PBEsol and RPBE the point that the search took for its top lies under its lowest form, so the energies count from that point, and the barrier is the size of their difference.", "r²SCAN": -1.4, "PBEsol": -1.43, "RPBE": -1.4}, {"member": "F", "r²SCAN": -2.83, "PBEsol": -2.87, "RPBE": -2.8}, {"member": "Si", "r²SCAN": -2.62, "PBEsol": -2.53, "RPBE": -2.4}, {"member": "Cl", "r²SCAN": -4.34, "PBEsol": -4.15, "RPBE": -4.06}, {"member": "Ti", "r²SCAN": -1.68, "PBEsol": -1.75, "RPBE": -1.57}, {"member": "W", "r²SCAN": -1.45, "PBEsol": -1.3, "RPBE": -1.33}], "agreement": {"margin": 0.05, "all methods": {"on_each_member's_sign": {"agree": 10, "disagree": 0}, "on_each_pair's_order": {"agree": 41, "disagree": 0, "too_close_to_tell": 4}}, "PBEsol against r²SCAN": {"on_each_member's_sign": {"agree": 10, "disagree": 0}, "on_each_pair's_order": {"agree": 41, "disagree": 0, "too_close_to_tell": 4}, "mean_difference": 0.029, "mean_absolute_difference_as_percent_of_the_mean_size": 3.6, "mean_absolute_difference_in_changes_between_members_as_percent_of_their_mean_size": 9.1}, "RPBE against r²SCAN": {"on_each_member's_sign": {"agree": 10, "disagree": 0}, "on_each_pair's_order": {"agree": 41, "disagree": 0, "too_close_to_tell": 4}, "mean_difference": 0.127, "mean_absolute_difference_as_percent_of_the_mean_size": 6.3, "mean_absolute_difference_in_changes_between_members_as_percent_of_their_mean_size": 9.9}}}]}